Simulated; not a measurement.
{"formula": "GdVOSe2", "space_group": "C2/m", "property": "Bader charges", "method": {"name": "r²SCAN, with Bader's analysis of the density", "program": "our DFT code", "known_error": "In our tests on over 100 crystals, our DFT code's and VASP's mean charges of an element differed by 0.01 e in the median, and by about 0.3 e at most, in perchlorates, where our DFT code's match a calculation with all the electrons."}, "notes": ["Sites are numbered by element in the order of the structure's list, and are given only where an element's atoms differ by 0.05 e or more.", "A Bader charge is not an oxidation state: in a salt it's usually smaller, and in an alloy it also counts how the atoms share the space.", "Our own script averages the atoms' charges, and gives any maximum of the density on a bond between two like atoms of a non-metal or metalloid to those atoms.", "Electrons between the atoms, as in an electride, count as an atom's unless the density has a maximum there.", "The remaining notes are on the crystal's structure and ground state.", "r²SCAN can give a metal moments that are too large, or that the real one lacks, and can choose the wrong order."], "caution": "The crystal's structure or ground state is in some doubt; see the notes after the results.", "structure": {"cell": {"a": 11.608, "b": 3.747, "c": 8.38, "beta": 91.98}, "sites": [["Gd", "4i", 0.2277, 0, 0.3113], ["V", "2a", 0, 0, 0], ["V", "2d", 0, 0.5, 0.5], ["O", "4i", 0.3346, 0, 0.5576], ["Se", "4i", 0.0537, 0, 0.703], ["Se", "4i", 0.3547, 0, 0.9554]], "relaxed_in": "r²SCAN", "starting_structure": "a guess, made by putting other elements into another crystal's structure, and relaxing or resizing it with learned potentials"}, "values": {"mean_charges_e": {"Gd": 2.02, "V": 1.49, "O": -1.35, "Se": -1.09}, "charges_of_unlike_sites_e": {"V1": 1.38, "V2": 1.61, "Se1": -1.12, "Se2": -1.05}, "mean_basin_volumes_Å3": {"Gd": 15.7, "V": 10.1, "O": 12.4, "Se": 26.4}}, "ground_state": {"method": "r²SCAN", "program": "our DFT code", "energy_above_hull_meV_per_atom": 38, "magnetic_order": "antiferromagnetic"}, "notes_on_the_results": {"notes": ["The remaining notes are on the crystal's structure and ground state.", "The ground state's bands, in r²SCAN, touch or overlap only slightly, and that functional can close a real gap."]}, "run_times": {"this_property": ["Our DFT code, r²SCAN single point with Bader charges (20 atoms, 270 k-points, spin-polarised): 2.5 min on 16 vCPUs (Intel Xeon)."]}}